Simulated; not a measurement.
{"formula": "Co2AuS4", "space_group": "Fd-3m", "property": "Bader charges", "method": {"name": "r²SCAN, with Bader's analysis of the density", "program": "our DFT code", "known_error": "In our tests on over 100 crystals, our DFT code's and VASP's mean charges of an element differed by 0.01 e in the median, and by about 0.3 e at most, in perchlorates, where our DFT code's match a calculation with all the electrons."}, "notes": ["A Bader charge is not an oxidation state: in a salt it's usually smaller, and in an alloy it also counts how the atoms share the space.", "Our own script averages the atoms' charges, and gives any maximum of the density on a bond between two like atoms of a non-metal or metalloid to those atoms.", "Electrons between the atoms, as in an electride, count as an atom's unless the density has a maximum there.", "The values leave out spin–orbit coupling."], "values": {"mean_charges_e": {"Co": 0.78, "Au": 0.26, "S": -0.45}, "mean_basin_volumes_Å3": {"Co": 9.3, "Au": 22.2, "S": 18.0}}, "structure": {"origin_choice": 2, "cell": {"a": 9.663}, "sites": [["Co", "16c", 0, 0, 0], ["Au", "8b", 0.375, 0.375, 0.375], ["S", "32e", 0.2323, 0.2323, 0.2323]], "relaxed_in": "r²SCAN", "starting_structure": "a guess, made by putting other elements into another crystal's structure, and relaxing or resizing it with learned potentials"}, "ground_state": {"method": "r²SCAN", "program": "our DFT code", "energy_above_hull_meV_per_atom": 66, "magnetic_order": "none"}, "run_times": {"this_property": ["Our DFT code, r²SCAN single point with Bader charges (14 atoms, 432 k-points): 20 s on 4 vCPUs (AMD EPYC)."]}}